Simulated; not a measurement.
{"property": "ideal tensile strength", "host": "Mo", "host_structure": "bcc", "load": "tension along [1 0 0]", "guest": "Ge on 1 of 16 Mo sites", "cell": "Mo15Ge", "series": ["The ideal strength of bcc Mo in tension along [1 0 0], with a guest on 1 of 16 Mo sites", "The ideal strength of bcc Mo in tension along [1 0 0], by its share of Ge on Mo sites"], "definition": "The crystal is stretched along [1 0 0], which is z, with its atoms and the other five stresses relaxed. The x axis is along [0 1 0]. The guests form an ordered, neutral superlattice, whether or not so much would dissolve. Its planes of guests can set the peak, so a random solution's strength may be quite different. The ideal strength is the first peak of the true stress against the engineering strain, along a path that keeps the cell's periodicity and the symmetry that the load leaves. It is an upper bound for a crystal with no defects, and real ones usually fail far below it.", "method": "r²SCAN, PBEsol and RPBE each relaxed the crystal and followed its own path, in VASP 6.6.1 (a patched build), in a cell of 16 atoms with 432 k-points and Methfessel–Paxton smearing of 0.2 eV. All values are from plane waves to 600 eV and the PAW datasets Mo_sv_GW and Ge_d_GW. Stresses were corrected for the basis's Pulay stress. An optimiser of ours relaxed whatever the load's symmetry leaves free, until what was left should change the stress by about 1% or 0.02 GPa, though a point, even the peak, can be some 6% high where the crystal is about to give way. The highest point was then nudged, within that symmetry, and relaxed again more tightly. A fall of under 2% or 0.12 GPa isn't counted as a peak. The peak is the highest calculated point, so its strain can be off by half a step, and its stress can be about 2% low. The runs had no spin, and at the highest stress a start from parallel moments found no lower state. With no load, the cell was also relaxed from a shake, which found nothing over 0.015 eV lower. The pure host's path, on its own usual k-mesh, was tested near its highest stress, and further back if it was unstable there. The test took the phonons by finite displacements (Phonopy), at the 32 wavevectors of a supercell of 32 atoms with 216 k-points, and long waves in every direction from the elastic constants under that stress. It misses instabilities at other wavevectors, and any that has healed by that strain. Wavevectors are in the conventional cell's reciprocal vectors. There is no spin–orbit coupling, zero-point motion or temperature.", "known_errors": "Values of this sort haven't been checked against measurements. In a sample of cases, a finer k-mesh with less smearing moved most peaks by under 1%, but several metals' by up to 7%. Where a curve pauses, the mesh can also decide whether that pause counts as the first peak, and so change the value severalfold. Single points in a second code, our DFT code, on the same structures gave most peak stresses within 2%, and all over 1 GPa within 6%. A metal's first slope is less certain than its peak. In tests of a metal with a guest, the finer mesh moved changes from the pure host of under 20% by up to 2 percentage points, so a smaller change means little.", "peak_stress_GPa": {"r2SCAN": 25.5, "PBEsol": 24.4, "RPBE": 22.1}, "agreement": "The methods span 3.4 GPa, or 14% of their mean size.", "strain_at_the_peak_percent": {"r2SCAN": 12.5, "PBEsol": 12.5, "RPBE": 12.5}, "how_the_path_ends": {"r2SCAN, PBEsol and RPBE": "The stress passes through a smooth peak."}, "earlier_instability": "Whether a distortion that the path forbids sets in earlier wasn't tested. In r²SCAN, in the pure host, no tested phonon or long wave is clearly unstable at a strain of 12.5%, where the stress is 100% of its highest.", "pure_host_peak_stress_on_the_same_k_points_GPa": {"r2SCAN": 31.6, "PBEsol": 30.1, "RPBE": 27.4}, "change_from_the_pure_host_percent": {"r2SCAN": -19.3, "PBEsol": -18.9, "RPBE": -19.4}, "agreement_on_the_change": "The methods agree on the sign. They span 0.5 percentage points, or 3% of their mean size.", "unstrained_crystal": {"space_group": "Pm-3m (221)", "conventional_cell_to_which_the_indices_refer_as_a_mean_over_the_supercell": {"r2SCAN": {"a_ang": 3.145}, "PBEsol": {"a_ang": 3.125}, "RPBE": {"a_ang": 3.171}}, "volume_that_the_guest_adds_good_to_about_1_r2SCAN_ang3": -1.4, "structure_r2SCAN": {"cell_ang": [[0.0, 6.291, 0.0], [6.291, 0.0, 0.0], [0.0, 0.0, -6.291]], "atoms_ang": ["Mo 1.584 4.706 -4.706", "Mo 4.706 1.584 -4.706", "Mo 0.000 0.000 -3.145", "Mo 1.584 1.584 -1.584", "Mo 3.145 0.000 0.000", "Mo 0.000 3.145 0.000", "Mo 1.584 1.584 -4.706", "Mo 3.145 3.145 -3.145", "Mo 4.706 1.584 -1.584", "Mo 1.584 4.706 -1.584", "Mo 3.145 3.145 0.000", "Mo 4.706 4.706 -4.706", "Mo 0.000 3.145 -3.145", "Mo 3.145 0.000 -3.145", "Mo 4.706 4.706 -1.584", "Ge 0.000 0.000 0.000"]}}, "path_r2SCAN": {"columns": ["strain_percent", "stress_GPa", "energy_meV_per_atom", "volume_change_percent", "strain_along_x_percent", "strain_along_y_percent", "the_Mo–Mo_bond_that_stretches_most_ang"], "rows": ["0.0 | 0.0 | 0.0 | 0.0 | 0.0 | 0.0 | 3.169", "1.0 | 3.32 | 1.6 | 0.4 | -0.3 | -0.3 | 3.203", "2.5 | 7.95 | 9.8 | 1.1 | -0.7 | -0.7 | 3.254", "5.0 | 14.7 | 37.0 | 2.1 | -1.4 | -1.4 | 3.339", "7.5 | 20.0 | 78.0 | 3.1 | -2.1 | -2.1 | 3.425", "10.0 | 23.8 | 128.8 | 3.9 | -2.8 | -2.8 | 3.509", "12.5 | 25.5 | 185.3 | 4.4 | -3.6 | -3.6 | 3.595", "15.0 | 25.1 | 242.0 | 4.7 | -4.6 | -4.6 | 3.676", "17.5 | 21.6 | 293.8 | 4.3 | -5.8 | -5.8 | 3.707"]}, "path_PBEsol_strain_percent_and_stress_GPa": "0.0 0.02; 1.0 3.25; 2.5 7.75; 5.0 14.3; 7.5 19.3; 10.0 22.9; 12.5 24.4; 13.8 24.3; 15.0 23.4", "path_RPBE_strain_percent_and_stress_GPa": "0.0 0.0; 1.0 2.95; 2.5 7.03; 5.0 13.0; 7.5 17.5; 10.0 20.8; 12.5 22.1; 15.0 21.4", "at_the_highest_stress_r2SCAN": {"space_group": "P4/mmm (123)", "stresses_xx_yy_zz_yz_xz_xy_GPa_tension_positive": [-0.01, -0.01, 25.5, 0.0, 0.0, 0.0], "bonds_in_the_cell_with_their_lengths_unstrained_and_here_ang": ["4 Mo–Mo: 3.17 to 3.59", "2 Mo–Ge: 3.15 to 3.54", "6 Mo–Mo: 3.15 to 3.54", "4 Mo–Mo: 3.12 to 3.48", "8 Mo–Mo: 2.72 to 2.80", "16 Mo–Mo: 2.73 to 2.80", "8 Mo–Mo: 2.70 to 2.76", "4 more sets", "12 Mo–Mo: 3.15 to 3.03", "4 Mo–Ge: 3.15 to 3.03", "8 Mo–Mo: 3.17 to 3.03"], "structure": {"cell_ang": [[0.0, 6.061, 0.0], [6.061, 0.0, 0.0], [0.0, 0.0, -7.077]], "atoms_ang": ["Mo 1.517 4.545 -5.280", "Mo 4.545 1.517 -5.280", "Mo 0.000 0.000 -3.538", "Mo 1.517 1.517 -1.797", "Mo 3.031 0.000 0.000", "Mo 0.000 3.031 0.000", "Mo 1.517 1.517 -5.280", "Mo 3.031 3.031 -3.538", "Mo 4.545 1.517 -1.797", "Mo 1.517 4.545 -1.797", "Mo 3.031 3.031 0.000", "Mo 4.545 4.545 -5.280", "Mo 0.000 3.031 -3.538", "Mo 3.031 0.000 -3.538", "Mo 4.545 4.545 -1.797", "Ge 0.000 0.000 0.000"]}}, "run_times": ["r²SCAN relaxation of the crystal, in VASP, 2 runs (1 atoms): 29 to 178 s each on 16 vCPUs (AMD EPYC).", "r²SCAN relaxations of the crystal with its guest, in VASP (16 atoms): 1,996 s on 32 vCPUs (Intel Xeon).", "r²SCAN relaxations along the path, in VASP, 4 runs (16 atoms): 686 to 1,512 s each on 32 vCPUs (AMD EPYC).", "r²SCAN relaxations along the path, in VASP, 2 runs (1 atoms): 404 to 839 s each on 16 vCPUs (AMD EPYC).", "r²SCAN phonons and stiffness of the unstrained crystal, in VASP (32 atoms): 2,504 s on 32 vCPUs (Intel Xeon).", "r²SCAN phonons and stiffness of the strained crystal, in VASP (32 atoms): 2,670 s on 32 vCPUs (Intel Xeon).", "r²SCAN single point at the peak, and a trial of moments, in VASP (16 atoms): 1,070 s on 32 vCPUs (Intel Xeon).", "PBEsol relaxation of the crystal, in VASP (16 atoms): 205 s on 32 vCPUs (Intel Xeon).", "PBEsol relaxations along the path, in VASP, 2 runs (16 atoms): 895 to 1,328 s each on 32 vCPUs (AMD EPYC, Intel Xeon).", "PBEsol relaxation of the crystal, in VASP (1 atoms): 20 s on 16 vCPUs (AMD EPYC).", "PBEsol relaxations along the path, in VASP (1 atoms): 135 s on 16 vCPUs (AMD EPYC).", "RPBE relaxation of the crystal, in VASP (16 atoms): 213 s on 32 vCPUs (AMD EPYC).", "RPBE relaxations along the path, in VASP, 3 runs (16 atoms): 805 to 1,383 s each on 32 vCPUs (AMD EPYC).", "RPBE relaxation of the crystal, in VASP (1 atoms): 20 s on 16 vCPUs (AMD EPYC).", "RPBE relaxations along the path, in VASP (1 atoms): 184 s on 16 vCPUs (AMD EPYC)."]}